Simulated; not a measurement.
{"series": "Sb in conducting carbides, between the sites", "what_changes": "the host", "about": "These values are gathered from the members' own records, and the series may have further members that aren't given here. A pair of members is compared in the methods that have both. The methods disagree on it if two put it in opposite orders, each by more than any stated margin, and it's otherwise too close to tell if one is within that margin. Signs are counted likewise. A percentage is null where the mean size is within the margin. Agreement between methods doesn't show that they're right.", "quantities": [{"quantity": "the solution energy from the guest's element, in eV", "methods_and_checks": [{"for": ["TiC", "Ti₂AlC", "Ti₃SiC₂", "V₂AlC", "ZrC", "NbC", "Mo₂C", "hexagonal MoC", "HfC", "TaC", "Ta₂AlC", "Ta₂C", "WC", "W₂C"], "about": "Calculated in the DFT code at 0 K, at r²SCAN's structures, which began from a learned potential's search. The other methods are single points. These solution energies haven't been checked against measurements."}, {"for": ["VC"], "about": "The other methods are single points. These solution energies haven't been checked against measurements."}], "members": [{"member": "TiC", "note": "In its lowest form the guest has taken a host atom's site, and pushed that atom out.", "r²SCAN": 9.6, "PBEsol": 9.05, "RPBE": 9.01, "optB86b-vdW": 9.27}, {"member": "Ti₂AlC", "note": "In its lowest form the guest has taken a host atom's site, and pushed that atom out.", "r²SCAN": 0.03, "PBEsol": -0.09, "RPBE": 0.21, "optB86b-vdW": -0.04}, {"member": "Ti₃SiC₂", "note": "In its lowest form the guest has taken a host atom's site, and pushed that atom out.", "r²SCAN": 1.45, "PBEsol": 1.32, "RPBE": 1.54, "optB86b-vdW": 1.57}, {"member": "VC"}, {"member": "V₂AlC", "note": "In its lowest form the guest has taken a host atom's site, and pushed that atom out.", "r²SCAN": 4.49, "PBEsol": 4.17, "RPBE": 4.21, "optB86b-vdW": 4.1}, {"member": "ZrC", "note": "In its lowest form the guest has taken a host atom's site, and pushed that atom out.", "r²SCAN": 8.14, "PBEsol": 8.24, "RPBE": 8.02, "optB86b-vdW": 8.23}, {"member": "NbC", "note": "In its lowest form the guest has taken a host atom's site, and pushed that atom out. Its own record lists a doubt.", "r²SCAN": 11.44, "PBEsol": 11.1, "RPBE": 11.03, "optB86b-vdW": 11.21}, {"member": "Mo₂C", "r²SCAN": 7.37, "PBEsol": 7.38, "RPBE": 7.38, "optB86b-vdW": 7.24}, {"member": "hexagonal MoC", "note": "In its lowest form the guest has taken a host atom's site, and pushed that atom out.", "r²SCAN": 10.81, "PBEsol": 10.32, "RPBE": 10.46, "optB86b-vdW": 10.51}, {"member": "HfC", "note": "In its lowest form the guest has taken a host atom's site, and pushed that atom out.", "r²SCAN": 9.71, "PBEsol": 9.68, "RPBE": 9.36, "optB86b-vdW": 9.64}, {"member": "TaC", "note": "In its lowest form the guest has taken a host atom's site, and pushed that atom out.", "r²SCAN": 13.36, "PBEsol": 12.98, "RPBE": 12.83, "optB86b-vdW": 12.95}, {"member": "Ta₂AlC", "note": "In its lowest form the guest has taken a host atom's site, and pushed that atom out.", "r²SCAN": 3.36, "PBEsol": 2.92, "RPBE": 3.25, "optB86b-vdW": 3.03}, {"member": "Ta₂C", "note": "In its lowest form the guest has taken a host atom's site, and pushed that atom out.", "r²SCAN": 8.8, "PBEsol": 8.0, "RPBE": 8.37, "optB86b-vdW": 8.1}, {"member": "WC", "note": "In its lowest form the guest has taken a host atom's site, and pushed that atom out.", "r²SCAN": 13.22, "PBEsol": 12.8, "RPBE": 12.64, "optB86b-vdW": 12.76}, {"member": "W₂C", "note": "A structure with a host atom further away lies about 0.3 eV lower, and isn't counted. Its own record lists a doubt.", "r²SCAN": 8.54, "PBEsol": 8.22, "RPBE": 8.4, "optB86b-vdW": 8.09}]}, {"quantity": "the migration barrier as an interstitial, along the easiest direction, in eV", "methods_and_checks": [{"for": ["TiC", "Ti₂AlC", "Ti₃SiC₂", "V₂AlC", "ZrC", "NbC", "Mo₂C", "hexagonal MoC", "HfC", "TaC", "Ta₂AlC", "Ta₂C", "WC", "W₂C"], "about": "Calculated in the DFT code at 0 K, at r²SCAN's structures, which began from a learned potential's search. The other methods are single points. Interstitials' barriers in compounds haven't been checked against measurements."}, {"for": ["VC"], "about": "The other methods are single points. Interstitials' barriers in compounds haven't been checked against measurements."}], "members": [{"member": "TiC", "note": "In its lowest form the guest has taken a host atom's site, and pushed that atom out.", "r²SCAN": 4.78, "PBEsol": 5.23, "RPBE": 4.84, "optB86b-vdW": 4.98}, {"member": "Ti₂AlC", "note": "In its lowest form the guest has taken a host atom's site, and pushed that atom out.", "r²SCAN": 1.38, "PBEsol": 1.38, "RPBE": 1.33, "optB86b-vdW": 1.39}, {"member": "Ti₃SiC₂", "note": "In its lowest form the guest has taken a host atom's site, and pushed that atom out. Its own record lists a doubt.", "r²SCAN": 1.6, "PBEsol": 1.63, "RPBE": 1.52, "optB86b-vdW": 1.61}, {"member": "VC"}, {"member": "V₂AlC", "note": "In its lowest form the guest has taken a host atom's site, and pushed that atom out.", "r²SCAN": 1.55, "PBEsol": 1.55, "RPBE": 1.46, "optB86b-vdW": 1.52}, {"member": "ZrC", "note": "In its lowest form the guest has taken a host atom's site, and pushed that atom out.", "r²SCAN": 4.59, "PBEsol": 4.47, "RPBE": 4.45, "optB86b-vdW": 4.53}, {"member": "NbC", "note": "In its lowest form the guest has taken a host atom's site, and pushed that atom out. Its own record lists a doubt.", "r²SCAN": 4.27, "PBEsol": 4.55, "RPBE": 4.16, "optB86b-vdW": 4.34}, {"member": "Mo₂C", "r²SCAN": 1.05, "PBEsol": 0.86, "RPBE": 0.87, "optB86b-vdW": 0.88}, {"member": "hexagonal MoC", "note": "In its lowest form the guest has taken a host atom's site, and pushed that atom out.", "r²SCAN": 4.43, "PBEsol": 4.81, "RPBE": 4.4, "optB86b-vdW": 4.54}, {"member": "HfC", "note": "In its lowest form the guest has taken a host atom's site, and pushed that atom out.", "r²SCAN": 4.6, "PBEsol": 4.46, "RPBE": 4.45, "optB86b-vdW": 4.52}, {"member": "TaC", "note": "In its lowest form the guest has taken a host atom's site, and pushed that atom out.", "r²SCAN": 4.29, "PBEsol": 4.44, "RPBE": 4.16, "optB86b-vdW": 4.32}, {"member": "Ta₂AlC", "note": "In its lowest form the guest has taken a host atom's site, and pushed that atom out.", "r²SCAN": 1.17, "PBEsol": 1.2, "RPBE": 1.13, "optB86b-vdW": 1.19}, {"member": "Ta₂C", "note": "In its lowest form the guest has taken a host atom's site, and pushed that atom out.", "r²SCAN": 3.26, "PBEsol": 3.28, "RPBE": 3.1, "optB86b-vdW": 3.22}, {"member": "WC", "note": "In its lowest form the guest has taken a host atom's site, and pushed that atom out.", "r²SCAN": 4.26, "PBEsol": 4.36, "RPBE": 4.3, "optB86b-vdW": 4.35}, {"member": "W₂C", "note": "A structure with a host atom further away lies about 0.3 eV lower, and isn't counted. Its own record lists a doubt.", "r²SCAN": 0.83, "PBEsol": 0.95, "RPBE": 0.8, "optB86b-vdW": 0.93}]}]}